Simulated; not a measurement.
{"series": "Ordered monolayers: R = octyl; bare α-Al₂O₃(1-102); 4.11 molecules per nm²", "what_changes": "the head", "about": "These values are gathered from the members' own records, and the series may have further members that aren't given here. A pair of members is compared in the methods that have both. The methods disagree on it if two put it in opposite orders, each by more than any stated margin, and it's otherwise too close to tell if one is within that margin. Signs are counted likewise. A percentage is null where the mean size is within the margin. Agreement between methods doesn't show that they're right.", "quantities": [{"quantity": "the energy of the equation, per molecule, in eV", "methods_and_checks": ["Plane-wave PAW DFT in VASP 6.6.1, at 0 K with no vibrations. rev-vdW-DF2 relaxed the structures, and r²SCAN+rVV10, optB88-vdW and BEEF-vdW are single points on those. These calculations missed our marks against measured monolayers, as their changes of work function are off by 69 to 87%, mostly too negative, and their energies are unchecked. A second, harder search of 55 random layers found a packing over 0.1 eV lower for 3 of them, by up to 0.3 eV (16%). It moved their changes of work function, which depend strongly on the packing, by about 0.14 eV (12%) on average, and by up to 1.6 eV."], "members": [{"member": "R–COOH → RCOO* + H*", "rev-vdW-DF2": -3.57, "r²SCAN+rVV10": -3.83, "optB88-vdW": -3.98, "BEEF-vdW": -3.1}, {"member": "R–NH₂ → RNH₂*", "rev-vdW-DF2": -2.34, "r²SCAN+rVV10": -2.49, "optB88-vdW": -2.67, "BEEF-vdW": -1.81}, {"member": "R–OH → RO* + H*", "rev-vdW-DF2": -2.42, "r²SCAN+rVV10": -2.56, "optB88-vdW": -2.76, "BEEF-vdW": -1.92}, {"member": "R–PO(OH)₂ → RPO₃H* + H*", "rev-vdW-DF2": -4.56, "r²SCAN+rVV10": -4.95, "optB88-vdW": -4.99, "BEEF-vdW": -3.89}, {"member": "R–SH → RS* + H*", "rev-vdW-DF2": -2.06, "r²SCAN+rVV10": -2.2, "optB88-vdW": -2.38, "BEEF-vdW": -1.52}, {"member": "R–SO₃H → RSO₃* + H*", "rev-vdW-DF2": -3.98, "r²SCAN+rVV10": -4.32, "optB88-vdW": -4.43, "BEEF-vdW": -3.48}], "agreement": {"margin": 0.1, "all methods": {"on_each_member's_sign": {"agree": 6, "disagree": 0}, "on_each_pair's_order": {"agree": 14, "disagree": 0, "too_close_to_tell": 1}}, "r²SCAN+rVV10 against rev-vdW-DF2": {"on_each_member's_sign": {"agree": 6, "disagree": 0}, "on_each_pair's_order": {"agree": 14, "disagree": 0, "too_close_to_tell": 1}, "mean_difference": -0.237, "mean_absolute_difference_as_percent_of_the_mean_size": 7.5, "mean_absolute_difference_in_changes_between_members_as_percent_of_their_mean_size": 10.6}, "optB88-vdW against rev-vdW-DF2": {"on_each_member's_sign": {"agree": 6, "disagree": 0}, "on_each_pair's_order": {"agree": 14, "disagree": 0, "too_close_to_tell": 1}, "mean_difference": -0.38, "mean_absolute_difference_as_percent_of_the_mean_size": 12.0, "mean_absolute_difference_in_changes_between_members_as_percent_of_their_mean_size": 5.5}, "BEEF-vdW against rev-vdW-DF2": {"on_each_member's_sign": {"agree": 6, "disagree": 0}, "on_each_pair's_order": {"agree": 14, "disagree": 0, "too_close_to_tell": 1}, "mean_difference": 0.535, "mean_absolute_difference_as_percent_of_the_mean_size": 17.0, "mean_absolute_difference_in_changes_between_members_as_percent_of_their_mean_size": 6.2}}}, {"quantity": "the change of work function, in eV", "methods_and_checks": ["Plane-wave PAW DFT in VASP 6.6.1, at 0 K with no vibrations. rev-vdW-DF2 relaxed the structures, and r²SCAN+rVV10, optB88-vdW and BEEF-vdW are single points on those. These calculations missed our marks against measured monolayers, as their changes of work function are off by 69 to 87%, mostly too negative, and their energies are unchecked. A second, harder search of 55 random layers found a packing over 0.1 eV lower for 3 of them, by up to 0.3 eV (16%). It moved their changes of work function, which depend strongly on the packing, by about 0.14 eV (12%) on average, and by up to 1.6 eV."], "members": [{"member": "R–COOH → RCOO* + H*", "rev-vdW-DF2": -1.45, "r²SCAN+rVV10": -1.44, "optB88-vdW": -1.45, "BEEF-vdW": -1.36}, {"member": "R–NH₂ → RNH₂*", "rev-vdW-DF2": -2.19, "r²SCAN+rVV10": -2.19, "optB88-vdW": -2.2, "BEEF-vdW": -2.17}, {"member": "R–OH → RO* + H*", "rev-vdW-DF2": -0.51, "r²SCAN+rVV10": -0.46, "optB88-vdW": -0.51, "BEEF-vdW": -0.41}, {"member": "R–PO(OH)₂ → RPO₃H* + H*", "rev-vdW-DF2": -1.17, "r²SCAN+rVV10": -1.12, "optB88-vdW": -1.17, "BEEF-vdW": -1.09}, {"member": "R–SH → RS* + H*", "rev-vdW-DF2": 0.23, "r²SCAN+rVV10": 0.32, "optB88-vdW": 0.24, "BEEF-vdW": 0.32}, {"member": "R–SO₃H → RSO₃* + H*", "rev-vdW-DF2": -1.05, "r²SCAN+rVV10": -1.0, "optB88-vdW": -1.05, "BEEF-vdW": -0.95}], "agreement": {"margin": 0.3, "all methods": {"on_each_member's_sign": {"agree": 5, "disagree": 0, "too_close_to_tell": 1}, "on_each_pair's_order": {"agree": 13, "disagree": 0, "too_close_to_tell": 2}}, "r²SCAN+rVV10 against rev-vdW-DF2": {"on_each_member's_sign": {"agree": 5, "disagree": 0, "too_close_to_tell": 1}, "on_each_pair's_order": {"agree": 13, "disagree": 0, "too_close_to_tell": 2}, "mean_difference": 0.0417, "mean_absolute_difference_as_percent_of_the_mean_size": 3.8, "mean_absolute_difference_in_changes_between_members_as_percent_of_their_mean_size": 3.8}, "optB88-vdW against rev-vdW-DF2": {"on_each_member's_sign": {"agree": 5, "disagree": 0, "too_close_to_tell": 1}, "on_each_pair's_order": {"agree": 13, "disagree": 0, "too_close_to_tell": 2}, "mean_difference": 0.0, "mean_absolute_difference_as_percent_of_the_mean_size": 0.3, "mean_absolute_difference_in_changes_between_members_as_percent_of_their_mean_size": 0.7}, "BEEF-vdW against rev-vdW-DF2": {"on_each_member's_sign": {"agree": 5, "disagree": 0, "too_close_to_tell": 1}, "on_each_pair's_order": {"agree": 13, "disagree": 0, "too_close_to_tell": 2}, "mean_difference": 0.08, "mean_absolute_difference_as_percent_of_the_mean_size": 7.3, "mean_absolute_difference_in_changes_between_members_as_percent_of_their_mean_size": 3.1}}}]}